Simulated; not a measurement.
{"formula": "Zr3TcHg2", "space_group": "P4/mmm", "property": "orbital make-up of the electronic states", "method": {"name": "r²SCAN, with Löwdin's projections of the states", "program": "our DFT code", "known_error": "In our tests on 61 crystals, our DFT code and VASP agreed within 0.05 eV on a centre and 1 point on a share nine times in ten, but another choice of orbitals often changes a share by 10 to 60% of itself, and typically moves a centre by 0.1 eV, or by 0.3 for an early metal's d and 0.7 for a metal's p."}, "notes": ["Our DFT code projects the states on free atoms' orbitals, made orthogonal by Löwdin's method, and our own script averages over energy, so counts and shares are approximate.", "A shell's centre is the mean energy of the middle 80% of its filled states, over all its element's atoms, and its marks are the means around their 10% and 90% points. Its count includes its share of the bonds, so a formally empty shell has one too.", "Energies are from the Fermi level, and states are counted down to −12 eV, or −17 for Zr 4d and Hg 5d. A shell may have gaps between its marks, so its centre is a mean and needn't be a level. Weight in a distant band can pull a mark far out, and the centre too.", "Densities of states are of both spins, and are converged to about 5%, except beside narrow peaks and in dips. Those at the Fermi level are averaged over about 0.1 eV, so beside a steep edge they take in its tail.", "The rest of the states lies in shells that aren't named, such as most elements' outer s, or in no orbital, as between the atoms. Most metals' empty p shells aren't projected on, so their neighbours' counts and shares take in part of that weight.", "These states are calculated without spin–orbit coupling, which would split Hg 5d."], "caution": "The crystal's structure or ground state is in some doubt; see the notes after the results.", "structure": {"cell": {"a": 3.354, "c": 10.828}, "sites": [["Zr", "1a", 0, 0, 0], ["Zr", "2g", 0, 0, 0.3567], ["Tc", "1d", 0.5, 0.5, 0.5], ["Hg", "2h", 0.5, 0.5, 0.178]], "relaxed_in": "r²SCAN", "starting_structure": "a guess, made by putting other elements into another crystal's structure, and relaxing or resizing it with learned potentials"}, "values": {"filled_shells": {"Zr 4d": {"electrons_per_atom": 3.2, "centre_eV": -1.91, "lower_mark_eV": -5.3, "upper_mark_eV": -0.3}, "Tc 4d": {"electrons_per_atom": 6.2, "centre_eV": -2.2, "lower_mark_eV": -3.4, "upper_mark_eV": -1.1}, "Hg 5d": {"electrons_per_atom": 9.8, "centre_eV": -7.78, "lower_mark_eV": -8.2, "upper_mark_eV": -7.2}}, "states_at_the_fermi_level_per_eV_per_atom": 0.68, "mean_states_per_eV_per_atom_in_ranges_from_the_fermi_level": {"−1.5 to 0 eV": 0.77, "−0.3 to 0 eV": 0.81, "0 to 0.3 eV": 0.59, "0 to 1.5 eV": 0.71}, "shares_at_the_fermi_level_percent": {"Zr 4d": 73, "Tc 4d": 7, "Hg 5d": 2, "the rest": 17}, "states_at_the_fermi_level_per_eV_per_atom_of_its_element": {"Zr 4d": 1.01, "Tc 4d": 0.28, "Hg 5d": 0.047}}, "ground_state": {"method": "r²SCAN", "program": "our DFT code", "energy_above_hull_meV_per_atom": 0, "magnetic_order": "antiferromagnetic", "kind_of_order_is_decided_in_this_method": false}, "notes_on_the_results": {"notes": ["Within 1.5 eV of the Fermi level the density of states, per eV and atom and averaged over about 0.1 eV, is highest (1.21) at +1.35 eV. Within 1.5 eV of the Fermi level it is lowest (0.41) at +0.50 eV.", "The remaining notes are on the crystal's structure and ground state.", "The magnetic order is undecided, since the lowest states are too close to rank with confidence. DFT often gives a metal weak moments that the real one lacks, so this one's may not be real.", "The moments vanish in a run with spin–orbit coupling, so the magnetic order that is given may exist only without it."]}, "run_times": {"this_property": ["Our DFT code, r²SCAN single point with density of states (12 atoms, 264 k-points, 1,200-point k-mesh for the density of states, spin-polarised): 2.6 min on 16 vCPUs (Intel Xeon)."]}}